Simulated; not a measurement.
{"reaction": "Ta(CH3)3Cl2 + CH3C(O)OH → Ta(CH3C(O)O)(CH3)2Cl2 + CH4", "what": "Protolysis in the gas: the CH3C(O)O of CH3C(O)OH takes the place of CH3 on Ta, and that leaves with its H.", "abbreviations": {"CH3C(O)O": "acetate"}, "about": "One reaction of two uncharged molecules in the gas. The first is a precursor for atomic layer or chemical vapour deposition, a fragment of one or the product of its earlier exchanges, and the other a co-reactant, etchant, by-product or radical that it may meet. Such reactions run where doses overlap, and are only analogues of those on a surface. The reaction was listed by rule, so the same pair may react faster in another way, and its molecules may never have been made. Each is taken as a monomer, though some, such as BH3 and many of Al's, dimerise. Formulas show which atoms are joined, and no multiple bonds.", "method": {"program": "PySCF 2.15.1, in Gaussian basis sets with density fitting. Elements beyond Kr have scalar-relativistic core potentials, and lighter ones no relativity.", "search": "The learned potential OrbMol-v2 searched each molecule's shapes, conformers and spins. It sought the path from random guesses with the bonds half made, and by drawing the free molecules together, and followed each saddle down on both sides. Isomers of one complex are taken to interconvert freely.", "structures": "The lowest few forms of each molecule and the lowest path's saddles were relaxed in ωB97X-D3(BJ), in def2-TZVP with def2-SVP on C and H. So were that path's intermediates, and the reactants' complex and the deepest one where the potential binds them by over 34 kJ/mol, in one whole spin. That functional also gave the harmonic vibrations (by finite differences), the dipoles, the Mayer bond orders and the Hirshfeld charges, whose free atoms are spherical, spin-restricted Hartree–Fock ones.", "energies": "Single points on those structures in def2-TZVPD, with no counterpoise correction. ωB97M-V is the main method, and each molecule has the spin that is lowest in it. Open shells are unrestricted, and so is a singlet saddle, pair's complex or molecule with a partly filled d shell, where ωB97X-D3(BJ) finds that lower. Those states were tested for stability only in that functional, from which the others start. The d⁰ molecules of Cr, Ru and Os were tested too, unless a doubt says otherwise, but are taken as open shells only where all four functionals prefer that by 8 kJ/mol or more, since exact exchange favours it. Other singlet molecules are restricted and untested. r²SCAN has no exact exchange, and usually puts barriers too low. Spin–orbit coupling is left out, but for the levels of free O, OH and halogen atoms, which are from separate first-order PBE0 runs in our DFT code.", "CCSD(T)": "On restricted Hartree–Fock orbitals with a frozen core, in def2-TZVPP, plus MP2's change on going to def2-QZVPP. It isn't extrapolated to a complete basis. Transition metals' outer s and p shells, and the d shells of Ga to Br and In to I, are correlated in these valence bases with no counterpoise correction, which overbinds their saddles and complexes (by up to 26 kJ/mol, or 39%, in a few tests in MP2).", "thermal_terms": "Ideal gases at 1 bar, of rigid rotors with unscaled harmonic vibrations, each in one conformer. The entropy of modes under about 100 cm⁻¹ is damped by Grimme's formula. All the methods share these terms.", "rates": "Transition-state theory from the free reactants over each saddle, with Eckart's tunnelling. That is in series with their meeting, as hard spheres 5 Å across, and with the products' parting, by detailed balance with such a meeting (or for a single product, with its falling apart at kT/h). They're forward rates, in the limit of high pressure, with any complex in a steady state. An error of 10 kJ/mol changes one eightfold at 300 °C. The shared entropies' error can be tenfold too, and isn't in the spread."}, "known_errors": ["Against measurements on small molecules, ωB97M-V missed three of our five marks. Its reaction enthalpies are off by 7 kJ/mol on average (8%) in 27 cases with no transition metal, which passed, and by 20 (24%) in 14 with one, which missed. Its 16 rates of abstraction are off threefold on average, which passed. Its 12 other rates are off twentyfold, and their changes between like cases by 106%, which missed. The worst are its only two of transition metals: Ti(NMe2)4 with NH3 is ten million times too slow, for no known reason, and Fe(CO)4 with H2, which changes spin, 20,000 times too fast. Its 20 activation energies are off by 7 kJ/mol (42%), which missed. In that order CCSD(T), which lacks that Ti case, is off by 6%, 16%, elevenfold, eightfold and 21%. Four more cases have no calculated rate. Nearly all the rates are of silanes and germanes, and none is of Mo, W, Ru, Rh or Ir, nor of an exchange between centres, a silylation, an addition to an oxo or a transfer of O.", "In 47 random cases with a rate, most of them small, a separate search from other random starts gave one over ten times higher in 1 (2%), by 300,000 times, and over ten times lower in 2.", "DFT refines only the potential's lowest saddle for a stage, unless that fails. "], "molecules": {"Ta(CH3)3Cl2": {"spin": "singlet", "reacting_bonds": ["Ta–C 2.14 Å, order 1.10"], "charges_e": ["Ta +0.68"], "dipole_D": 0.05, "symmetry_number": 6}, "CH3C(O)OH": {"spin": "singlet", "reacting_bonds": ["H–O 0.97 Å, order 0.95"], "dipole_D": 1.77, "symmetry_number": 1}, "Ta(CH3C(O)O)(CH3)2Cl2": {"spin": "singlet", "reacting_bonds": ["Ta–O 2.04 Å, order 0.80; summed over that group's 2 donor atoms, 1.10"], "charges_e": ["Ta +0.70"], "dipole_D": 1.44, "symmetry_number": 1}, "CH4": {"spin": "singlet", "reacting_bonds": ["H–C 1.10 Å, order 1.00"], "dipole_D": 0.0, "symmetry_number": 12}}, "reaction_enthalpy_at_298_K_kJ_mol": {"ωB97M-V": -157.7, "PW6B95-D3(BJ)": -156.2, "PBE0-D3(BJ)": -146.0, "r²SCAN-D4": -159.8, "CCSD(T)": -161.2, "range": "15.2 kJ/mol, 10% of their mean size", "signs": "agree"}, "of_which_zero_point_kJ_mol": -1.9, "reaction_entropy_at_298_K_J_mol_K": -29.9, "ωB97M-V_reaction_free_energy_at_1_bar_kJ_mol": {"100 °C": -146.4, "200 °C": -143.2, "300 °C": -139.9, "400 °C": -136.5}, "paths": [{"whole_spin": "singlet", "tries": 128, "path": "The lowest that one search found. A lower one may exist.", "another_search": "Those tries were in two searches, and the other's path is 0.8 powers of ten slower at 300 °C in ωB97M-V.", "stages": [{"saddle_between": "the reactants' complex and the products' complex, by descents on the potential, whose saddle is like this one", "imaginary_mode_cm-1": "787i", "enthalpy_over_the_free_reactants_at_298_K_kJ_mol": {"ωB97M-V": -3.6, "PW6B95-D3(BJ)": 0.8, "PBE0-D3(BJ)": -3.4, "r²SCAN-D4": -11.9, "range": "12.7 kJ/mol, of values near zero", "signs": "too near zero to tell"}, "of_which_zero_point_kJ_mol": 0.5, "entropy_at_298_K_J_mol_K": -200.9, "parting": ["Ta–C 2.38 Å, order 0.72", "H–O 1.14 Å, order 0.58"], "forming": ["Ta–O 2.15 Å, order 0.53", "H–C 1.48 Å, order 0.36"], "charge_on_the_first_reactants_atoms_e": -0.1, "structure_Å": "Ta 0.00 0.00 0.00; C 0.76 -1.35 1.51; H -0.07 -1.97 1.88; H 1.61 -2.00 1.27; H 1.06 -0.67 2.34; C -0.20 0.36 -2.13; H -1.21 0.05 -2.44; H -0.14 1.46 -2.21; H 0.53 -0.09 -2.81; C -0.19 -2.17 -0.96; H -1.21 -1.94 -0.59; H 0.08 -3.10 -0.46; H -0.34 -2.36 -2.04; Cl -2.22 0.09 0.63; Cl 0.44 2.11 0.87; C 4.26 -0.40 -1.27; H 4.38 0.63 -1.63; H 4.77 -0.48 -0.29; H 4.71 -1.11 -1.97; C 2.81 -0.70 -1.06; O 2.09 0.16 -0.48; O 2.34 -1.81 -1.46; H 1.24 -1.83 -1.18"}], "lowest_complexes_found": [{"what": "the reactants' complex", "enthalpy_over_the_free_reactants_at_298_K_kJ_mol": {"ωB97M-V": -45.8, "PW6B95-D3(BJ)": -37.8, "PBE0-D3(BJ)": -38.3, "r²SCAN-D4": -42.0, "range": "8.0 kJ/mol, 20% of their mean size", "signs": "agree"}, "entropy_at_298_K_J_mol_K": -169.6, "parting": ["Ta–C 2.17 Å, order 1.10", "H–O 0.99 Å, order 0.90"], "forming": ["Ta–O 2.42 Å, order 0.25", "H–C 3.43 Å, order 0.00"], "other_bonds_between_the_two": ["Cl–H 2.13 Å, order 0.13"], "charge_on_the_first_reactants_atoms_e": -0.15}]}], "rates": {"°C": [100, 200, 300, 400], "log10_rate_constant_cm3_per_molecule_and_s": {"ωB97M-V": [-16.4, -16.3, -16.2, -16.0], "PW6B95-D3(BJ)": [-16.9, -16.6, -16.5, -16.3], "PBE0-D3(BJ)": [-16.4, -16.3, -16.2, -16.0], "r²SCAN-D4": [-15.2, -15.3, -15.3, -15.3], "range": [1.7, 1.3, 1.2, 1.0]}, "ωB97M-V_log10_chance_per_collision": [-6.9, -6.8, -6.7, -6.7], "ωB97M-V_limited_at_300_°C_by": "a saddle", "ωB97M-V_tunnelling_factor_at_the_highest_saddle": [0.86, 0.86, 0.87, 0.88]}, "run_times": ["search over shapes, conformers and spins, with the learned potential OrbMol-v2, 4 runs (5 to 18 atoms): 9 to 107 s each on 4 vCPUs (AMD EPYC, Intel Xeon).", "ωB97X-D3(BJ) relaxations and vibrations, and single points in four functionals, in PySCF, 2 runs (15 to 18 atoms): 556 to 3,373 s each on 8 vCPUs (AMD EPYC, Intel Xeon).", "ωB97X-D3(BJ) relaxations and vibrations, and single points in four functionals, in PySCF, 2 runs (5 to 8 atoms): 15 to 142 s each on 4 vCPUs (AMD EPYC).", "search for a reaction's path, with the learned potential OrbMol-v2, 2 runs (23 atoms): 879 to 1,182 s each on 16 vCPUs (AMD EPYC).", "ωB97X-D3(BJ) saddle search and vibrations, and single points in four functionals, in PySCF, 2 runs (23 atoms): 1,916 to 1,985 s each on 16 vCPUs (AMD EPYC, Intel Xeon).", "ωB97X-D3(BJ) relaxation of a complex, its vibrations, and single points in four functionals, in PySCF, 2 runs (23 atoms): 1,529 to 3,257 s each on 16 vCPUs (AMD EPYC).", "CCSD(T) in a triple-zeta basis, and MP2 in that and a quadruple-zeta one, in PySCF (15 atoms): 2,307 s on 16 vCPUs (AMD EPYC).", "CCSD(T) in a triple-zeta basis, and MP2 in that and a quadruple-zeta one, in PySCF (8 atoms): 94 s on 8 vCPUs (AMD EPYC).", "CCSD(T) in a triple-zeta basis, and MP2 in that and a quadruple-zeta one, in PySCF (18 atoms): 9,235 s on 32 vCPUs (AMD EPYC).", "CCSD(T) in a triple-zeta basis, and MP2 in that and a quadruple-zeta one, in PySCF (5 atoms): 7 s on 4 vCPUs (AMD EPYC)."]}